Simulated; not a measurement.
{"formula": "Ba3P3N7", "space_group": "P2/c", "property": "lattice thermal conductivity", "of": {"temperature_K": 600}, "method": {"name": "the phonons' Boltzmann equation with three-phonon, four-phonon and isotope scattering, and wave-like tunnelling between branches, on forces from r²SCAN", "program": "The DFT code, phono3py 4.13 and FourPhonon 1.3, with our own scripts for the force constants", "known_error": "In our test of r²SCAN near 300 K on 44 crystals that are bonded in three dimensions, it lay typically 13% above single crystals' measured values and 50% above polycrystals', and one in ten was off by a factor of 2."}, "notes": ["The crystal is taken as perfectly ordered, and any mixing of its elements on one kind of site, as in a solid solution, would usually lower the conductivity, and greatly if their masses differ widely.", "The conductivity is a mean over directions, for the perfect lattice as it is at 0 K, whether or not that survives to this temperature.", "The force constants were fitted to the forces in 70 randomly displaced supercells, with Born charges found by perturbation theory with r²SCAN.", "The strongest bonds set the cubic forces' share, which says little of a loosely held atom.", "The carriers' medians are weighted by the heat that each mode carries, and that of the free path needn't be the product of the other two. These medians follow whichever modes still carry the heat, so more scattering can raise them.", "The carriers' speed along a direction is only its part that way, and the figures that name no direction are of the mean.", "Branches are counted from the lowest at each wavevector.", "The phonons' mesh has 245 wavevectors, and a listed mode's share of the heat is that of all its equivalent wavevectors together. The modes nearest Γ also stand for the longer waves that the mesh misses, so their shares, and those of the lowest frequencies, depend on the mesh.", "Tunnelling between branches is in the conductivity, and is left out of the shares of the heat and of the medians.", "An element's sites are numbered in the order in which the structure lists them.", "Wavevectors q are in the reciprocal axes of the conventional cell.", "The remaining notes are on the crystal's structure and ground state.", "The gap in r²SCAN is typically 20 to 30% too narrow, by our tests."], "structure": {"cell": {"a": 7.162, "b": 7.83, "c": 7.214, "beta": 104.29}, "sites": [["Ba", "2e", 0, 0.0386, 0.25], ["Ba", "4g", 0.2387, 0.394, 0.9589], ["P", "2f", 0.5, 0.1202, 0.25], ["P", "4g", 0.3332, 0.2017, 0.577], ["N", "2f", 0.5, 0.7082, 0.25], ["N", "4g", 0.1244, 0.2772, 0.5696], ["N", "4g", 0.3342, 0.0075, 0.1059], ["N", "4g", 0.3899, 0.2509, 0.3693]], "relaxed_in": "r²SCAN", "starting_structure": "a guess, made by putting other elements into another crystal's structure, and relaxing or resizing it with learned potentials"}, "values": {"conductivity_W_per_m_K": 3.3, "conductivity_by_axis_W_per_m_K": {"a": 3.5, "b": 1.8, "c": 4.9}, "principal_conductivities_W_per_m_K": [1.8, 3.2, 5.0], "isotopically_pure_conductivity_W_per_m_K": 3.3, "conductivity_in_100_nm_grains_W_per_m_K": 2.4, "conductivity_by_axis_within_one_100_nm_grain_W_per_m_K": {"a": 2.4, "b": 1.3, "c": 3.6}, "frequency_below_which_heat_is_carried_in_100_nm_grains_cm-1": {"50%": 58, "90%": 558}, "percent_of_heat_by_the_lowest_three_branches_in_100_nm_grains": 61, "lattice_thermal_diffusivity_mm2_per_s": 1.4, "isochoric_heat_capacity_MJ_per_m3_K": 2.4, "heat_carriers": {"median_free_path_nm": 44, "median_speed_km_per_s": 2.9, "median_lifetime_ps": 13, "percent_of_heat_capacity_that_carries_half_the_heat": 0.49}, "heat_carriers_along_the_best_direction": {"median_speed_km_per_s": 2.3, "median_lifetime_ps": 12, "percent_of_heat_capacity_that_carries_half_the_heat": 0.5}, "heat_carriers_along_the_worst_direction": {"median_speed_km_per_s": 1.9, "median_lifetime_ps": 15, "percent_of_heat_capacity_that_carries_half_the_heat": 0.16}, "frequency_below_which_heat_is_carried_cm-1": {"50%": 52, "90%": 510}, "percent_of_heat_by_frequency_cm-1": {"0 to 100": 78, "100 to 200": 5, "200 to 300": 2, "300 to 400": 2, "400 to 500": 3, "500 to 600": 6, "over 600": 5}, "percent_of_heat_by_branch": {"1": 26, "2": 23, "3": 24, "4": 1, "5": 1, "6": 1, "7 to 78": 24}, "modes_that_carry_the_most_heat": [{"branch": 3, "at": "q = (0, 0, 1/7)", "equivalent_wavevectors": 2, "frequency_cm-1": 40, "speed_km_per_s": 5.6, "lifetime_ps": 38, "percent_of_heat": 5.6}, {"branch": 3, "at": "q = (1/7, 0, 0)", "equivalent_wavevectors": 2, "frequency_cm-1": 43, "speed_km_per_s": 6.0, "lifetime_ps": 22, "percent_of_heat": 3.7}, {"branch": 3, "at": "q = (1/7, 1/5, 0)", "equivalent_wavevectors": 4, "frequency_cm-1": 55, "speed_km_per_s": 4.6, "lifetime_ps": 13, "percent_of_heat": 2.7}, {"branch": 2, "at": "q = (0, 0, 1/7)", "equivalent_wavevectors": 2, "frequency_cm-1": 25, "speed_km_per_s": 3.7, "lifetime_ps": 41, "percent_of_heat": 2.6}, {"branch": 2, "at": "q = (0, 1/5, 1/7)", "equivalent_wavevectors": 4, "frequency_cm-1": 37, "speed_km_per_s": 3.2, "lifetime_ps": 23, "percent_of_heat": 2.4}, {"branch": 3, "at": "q = (1/7, 0, −1/7)", "equivalent_wavevectors": 2, "frequency_cm-1": 55, "speed_km_per_s": 5.8, "lifetime_ps": 15, "percent_of_heat": 2.4}, {"branch": 3, "at": "q = (0, 1/5, 0)", "equivalent_wavevectors": 2, "frequency_cm-1": 44, "speed_km_per_s": 4.8, "lifetime_ps": 16, "percent_of_heat": 2.3}, {"branch": 3, "at": "q = (0, 1/5, 1/7)", "equivalent_wavevectors": 4, "frequency_cm-1": 52, "speed_km_per_s": 4.3, "lifetime_ps": 13, "percent_of_heat": 2.3}], "heat_capacity_weighted_anharmonic_linewidth_percent_of_frequency": 2.2, "cubic_forces_at_classical_thermal_displacements_percent_of_harmonic": 18, "four_phonon_percent_of_heat_carrying_phonons_scattering": 7, "tunnelling_percent_of_conductivity": 10}, "ground_state": {"method": "r²SCAN", "program": "dft", "energy_above_hull_meV_per_atom": 0, "magnetic_order": "none"}, "notes_on_the_results": {"notes": ["The direction of the lowest principal value lies along b.", "The conductivity would be 7% higher without four-phonon scattering, and unchanged in the relaxation-time approximation.", "Our own correction for the longest sound waves, which phono3py's mesh samples poorly, gives 15% of the conductivity.", "The grains' walls are taken to scatter every phonon. The conductivity in grains includes 0.35 W/(m K) of tunnelling, which was calculated again with the walls' scattering added to the modes' widths. The values by axis within one grain include tunnelling.", "Tunnelling isn't calculated again for the mean values without four-phonon scattering and with one isotope of each element, but is held at 0.35 W/(m K).", "By the fitted force constants, the lowest optical mode at Γ is 73 cm⁻¹, with 100% of its kinetic energy on Ba (68% on Ba1 and 32% on Ba2); and the lowest mode of the waves that double the cell, at q = (0, 1/2, 0), is 30 cm⁻¹, with 64% of its kinetic energy on Ba (35% on Ba1 and 29% on Ba2), 18% on N and 17% on P (12% on P2). Under 40 cm⁻¹ the fit can be off by tens of cm⁻¹, and can hide a weak instability. A mode can be low because its atoms are heavy, so these shares needn't show which atom is held most loosely.", "A separate calculation of its harmonic spectrum, by frozen waves, found no imaginary mode at its own wavevectors."]}, "run_times": {"this_property": ["Drawing of randomly displaced supercells: 3 s on 4 vCPUs (AMD EPYC).", "r²SCAN single point, 74 runs: from 7 s (104 atoms, 2 k-points) to 25 s (130 atoms, 4 k-points) on 16 vCPUs (AMD EPYC), summing to 18 min.", "r²SCAN DFPT permittivity and Born charges with their ground state (26 atoms, 30 k-points, further k-points of its own for the field's response): 15 s on 16 vCPUs (AMD EPYC).", "phono3py and FourPhonon, phonon Boltzmann transport with three-phonon scattering and randomly sampled four-phonon processes, after a fit of force constants to given forces (26 atoms, 245 three-phonon q-points): 8.2 min on 16 vCPUs (AMD EPYC).", "Together these used 7.1 vCPU-hours."]}}